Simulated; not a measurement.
{"formula": "Rb3H3As2O8", "space_group": "P1", "property": "band gap", "method": {"name": "HSE06, without phonons or spin–orbit coupling, but for the values that name the coupling", "program": "dft", "known_error": "In our tests on crystals other than halides to which it gave 4 to 6 eV, HSE06 missed 14 measured band gaps by 0.4 eV on average, nearly always too narrow, and 28 edges of absorption by as much, either way."}, "values": {"band_gap_eV": 5.79, "gap_type": "direct", "valence_top_at": "Γ", "conduction_bottom_at": "Γ", "least_direct_gap_eV": 5.79, "band_gap_with_spin_orbit_eV": 5.79}, "structure": {"cell": {"a": 6.185, "b": 6.317, "c": 7.747, "alpha": 72.34, "beta": 90.75, "gamma": 60.29}, "sites": [["Rb", "1a", 0, 0, 0], ["Rb", "1a", 0.2175, 0.542, 0.6271], ["Rb", "1a", 0.4431, 0.0767, 0.2543], ["H", "1a", 0.4926, 0.5406, 0.0724], ["H", "1a", 0.7411, 0.5027, 0.6222], ["H", "1a", 0.9418, 0.5463, 0.1636], ["As", "1a", 0.6415, 0.7398, 0.8538], ["As", "1a", 0.7967, 0.3481, 0.3839], ["O", "1a", 0.4809, 0.0169, 0.8928], ["O", "1a", 0.4884, 0.5299, 0.2843], ["O", "1a", 0.5006, 0.5528, 0.9403], ["O", "1a", 0.6279, 0.7599, 0.6324], ["O", "1a", 0.8258, 0.3152, 0.6139], ["O", "1a", 0.9382, 0.5303, 0.301], ["O", "1a", 0.947, 0.5553, 0.9688], ["O", "1a", 0.9558, 0.064, 0.357]], "relaxed_in": "r²SCAN", "starting_structure": "a guess, made by putting other elements into another crystal's structure, and relaxing or resizing it with learned potentials"}, "ground_state": {"method": "r²SCAN", "program": "dft", "energy_above_hull_meV_per_atom": 0, "band_gap_eV": 4.62, "magnetic_order": "none"}, "notes_on_the_results": {"notes": ["Spin–orbit coupling doesn't change the gap in r²SCAN on this structure, and so is taken not to change HSE06's."]}, "run_times": {"this_property": ["HSE06 single point with band energies (16 atoms, 3×3×3 k-mesh, bands at 7 k-points): 18 s on 16 vCPUs (AMD EPYC).", "r²SCAN+SOC single point with band energies (16 atoms, 48 k-points, with a search for the band edges over many further k-points): 57 s on 16 vCPUs (AMD EPYC).", "Together these used 20 vCPU-minutes.", "Of these, the runs added for a study of the band edges with spin–orbit coupling (methods run: r²SCAN+SOC) used 15 vCPU-minutes.", "A calculation may also rest on runs that weren't added for it."]}}